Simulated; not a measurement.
{"formula": "Cs4Nb3Si4O17", "space_group": "C2/m", "property": "orbital make-up of the electronic states", "method": {"name": "r²SCAN, with Löwdin's projections of the states", "program": "our DFT code", "known_error": "In our tests on 61 crystals, our DFT code and VASP agreed within 0.05 eV on a centre and 1 point on a share nine times in ten, but another choice of orbitals often changes a share by 10 to 60% of itself, and typically moves a centre by 0.1 eV, or by 0.3 for an early metal's d and 0.7 for a metal's p."}, "notes": ["Our DFT code projects the states on free atoms' orbitals, made orthogonal by Löwdin's method, and our own script averages over energy, so counts and shares are approximate.", "A shell's centre is the mean energy of the middle 80% of its filled states, over all its element's atoms, and its marks are the means around their 10% and 90% points. Its count includes its share of the bonds, so a formally empty shell has one too.", "Energies are from the valence-band top, and states are counted down to −12 eV, or −17 for Cs 5p. A shell may have gaps between its marks, so its centre is a mean and needn't be a level. Weight in a distant band can pull a mark far out, and the centre too.", "The shares of the highest filled and the lowest empty state are means over any states that are degenerate with them. Those within 0.3 eV can differ, since a flatter band nearby can outweigh that state.", "The rest of the states lies in shells that aren't named, such as most elements' outer s, or in no orbital, as between the atoms. Most metals' empty p shells aren't projected on, so their neighbours' counts and shares take in part of that weight.", "The empty d shell of Cs isn't projected on, so the other atoms' shares take in part of that weight.", "These states are calculated without spin–orbit coupling, which would split Cs 5p.", "The remaining notes are on the crystal's structure and ground state.", "r²SCAN can choose the wrong magnetic order, or give one to a crystal that really has none."], "caution": "Some of these results are doubtful; see the notes after them.", "values": {"filled_shells": {"Cs 5p": {"electrons_per_atom": 5.9, "centre_eV": -9.7, "lower_mark_eV": -10.3, "upper_mark_eV": -7.8}, "Nb 4d": {"electrons_per_atom": 2.6, "centre_eV": -6.58, "lower_mark_eV": -9.1, "upper_mark_eV": -2.3}, "Si 3p": {"electrons_per_atom": 0.9, "centre_eV": -7.9, "lower_mark_eV": -10.3, "upper_mark_eV": -5.2}, "O 2p": {"electrons_per_atom": 5.1, "centre_eV": -5.9, "lower_mark_eV": -9.0, "upper_mark_eV": -4.1}}, "shares_within_0.3_eV_of_the_valence_band_top_percent": {"Nb 4d": 78, "O 2p": 17, "Si 3p": 1, "the rest": 3}, "shares_within_0.3_eV_of_the_conduction_band_bottom_percent": {"Nb 4d": 78, "O 2p": 15, "Si 3p": 3, "the rest": 4}, "shares_of_the_highest_filled_state_percent": {"Nb 4d": 75, "O 2p": 20, "Si 3p": 2, "the rest": 4}, "shares_of_the_lowest_empty_state_percent": {"Nb 4d": 79, "O 2p": 12, "Si 3p": 4, "the rest": 5}, "other_spins_edge_below_the_valence_band_top_eV": 3.72, "other_spins_edge_above_the_conduction_band_bottom_eV": 0.16, "top_and_bottom_have_opposite_spins": false}, "structure": {"cell": {"a": 11.019, "b": 7.364, "c": 11.226, "beta": 106.72}, "sites": [["Cs", "4i", 0.3242, 0, 0.482], ["Cs", "4i", 0.3465, 0, 0.0715], ["Nb", "2a", 0, 0, 0], ["Nb", "4i", 0.0503, 0, 0.6831], ["Si", "8j", 0.1568, 0.2906, 0.2319], ["O", "2c", 0, 0, 0.5], ["O", "4i", 0.0822, 0, 0.8696], ["O", "4i", 0.3958, 0, 0.7885], ["O", "8j", 0.0854, 0.1916, 0.3221], ["O", "8j", 0.1204, 0.1926, 0.0971], ["O", "8j", 0.1914, 0.1916, 0.7023]], "relaxed_in": "r²SCAN", "starting_structure": "a guess, made by putting other elements into another crystal's structure, and relaxing or resizing it with learned potentials"}, "ground_state": {"method": "r²SCAN", "program": "our DFT code", "energy_above_hull_meV_per_atom": 7, "magnetic_order": "ferromagnetic", "kind_of_order_is_decided_in_this_method": false}, "notes_on_the_results": {"notes": ["What a shell has below the lowest energy that is counted, as in the 2s bands of N, O and F, is left out, so its count can be short. That limit may run through a band here, so the marks and centres of Si 3p may depend on it.", "The highest energy at which Cs 5p holds most of the states is −9.18 eV, with no empty range between that and the next filled states.", "The remaining notes are on the crystal's structure and ground state.", "The crystal's relaxation began in space group Cm with 28 atoms in the primitive cell, and ended within 0.03 Å of the higher symmetry of space group C2/m.", "The magnetic order is undecided, since the lowest states are too close to rank with confidence.", "In r²SCAN, a gap as narrow as this crystal's is often half the real one, or less."]}, "run_times": {"this_property": ["Our DFT code, r²SCAN single point with density of states (28 atoms, 144 k-points, 486-point k-mesh for the density of states, spin-polarised): 8.7 min on 16 vCPUs (Intel Xeon)."]}}